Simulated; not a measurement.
{"formula": "Ge2OBr2", "space_group": "C2/m", "property": "effective masses", "method": {"name": "r²SCAN+rVV10 without spin–orbit coupling or phonons, as the bare bands' conductivity masses, averaged over each edge's carriers at 300 K", "program": "The DFT code and BoltzTraP2 26.3.1", "known_error": "In our tests against HSE06 with spin–orbit coupling, r²SCAN's mean masses were 8% off for the electrons of 12 semiconductors and 13% off for the holes of nine, which were mostly too light."}, "notes": ["A carrier's mass is the harmonic mean over directions.", "The distance to the next band is the least at one k-point, among the states within 0.1 eV of the edge.", "Coordinates of k are in the reciprocal axes of the conventional cell.", "The remaining notes are on the crystal's structure and ground state.", "The gap in r²SCAN+rVV10 is typically 20 to 30% too narrow, by our tests."], "caution": "The crystal's structure or ground state is in some doubt; see the notes after the results.", "values": {"electron_mass_mₑ": 0.7, "electron_masses_by_direction_mₑ": {"at 16° from [10−1]": 0.3, "along b": 1.9, "at 17° from [101]": 2.3}, "electron_density_of_states_mass_mₑ": 1.9, "effective_density_of_conduction_states_at_300_K_per_cm3": 6.8e+19, "conduction_bottom_at": "near k = (0.48, 0.02, 0.25)", "distance_to_the_next_conduction_band_eV": 0.08, "hole_mass_mₑ": 0.7, "hole_masses_by_direction_mₑ": {"at 8° from [10−1]": 0.29, "along b": 1.4, "at 25° from [101]": 6.8}, "hole_density_of_states_mass_mₑ": 1.7, "effective_density_of_valence_states_at_300_K_per_cm3": 5.3e+19, "valence_top_at": "Γ", "distance_to_the_next_valence_band_eV": 0.36}, "structure": {"cell": {"a": 10.388, "b": 9.72, "c": 5.802, "beta": 110.25}, "sites": [["Ge", "4g", 0, 0.1535, 0], ["Ge", "4i", 0.2623, 0, 0.4764], ["O", "4i", 0.1001, 0, 0.1905], ["Br", "8j", 0.1779, 0.1818, 0.7064]], "relaxed_in": "r²SCAN+rVV10", "starting_structure": "a guess, made by putting other elements into a structure that a learned potential had relaxed, and scaling its cell"}, "ground_state": {"method": "r²SCAN+rVV10", "program": "dft", "energy_above_hull_meV_per_atom": 112, "magnetic_order": "none"}, "notes_on_the_results": {"notes": ["The remaining notes are on the crystal's structure and ground state.", "Started from a learned potential's guess instead, DFT relaxes the crystal into another form, with space group C2/m and 28.46 Å³ per atom, which is 6 meV per atom lower, and which the energy above the hull doesn't count."]}, "run_times": {"this_property": ["r²SCAN+rVV10 single point with band energies, 5 runs (10 atoms, 36 k-points): from 6 s (bands at 66 k-points) to 18 s (bands at 320 k-points) on 16 vCPUs (Intel Xeon), summing to 61 s.", "r²SCAN+rVV10 single point with band energies (10 atoms, 36 k-points, bands at 1 k-point): 7 s on 4 vCPUs (Intel Xeon).", "BoltzTraP2, band interpolation and Boltzmann transport (10 atoms, 4 bands, 567 irreducible k-points): 8 s on 4 vCPUs (AMD EPYC).", "Together these used 17 vCPU-minutes."]}}